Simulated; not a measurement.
{"material": "I4₁/amd Zr₉S₂(001) on Fm-3m NaI(100)", "family": "metals on semiconductors and insulators", "design": {"substrate": "NaI", "film": "Zr9S2", "fit": 1}, "method": "One abrupt interface between two stoichiometric slabs in vacuum, at 0 K, with the film strained to the substrate. Indices are on the axes of each space group's standard setting. Each crystal was relaxed beforehand in r²SCAN+rVV10 in VASP. The learned potential PET-MAD ranked its faces and endings, and with D3 chose the arrangement, and but for magnetic metals and some other magnets set the film's thinning and inner displacements and each slab's far face, which DFT holds as they are. r²SCAN+rVV10 in our DFT code (PAW, 480 eV, dipole correction) relaxed up to 6 Å on each side of the interface, and the same atoms of each slab alone, for up to three pairs of endings. The values are those of the pair with the highest work of separation less the cost of its two cuts, which is the potential's less what the bare slabs gain in DFT. Band edges are those of the unstrained bulk crystals in HSE06, plus any spin–orbit shift from r²SCAN in VASP, lined up by the atoms' potentials in each slab's middle, and followed to the interface along any field there.", "check_against_measurements": {"summary": "The barriers were compared with published measurements on 249 pairs, whatever face was measured and with a pair's two barriers related by its measured gap, and were 0.45 eV off for electrons and 0.53 for holes (root mean square), with the largest misses on wide gaps. Their differences between two substrates under one metal beat predicting none, though for electrons only narrowly without the gaps of over 5 eV, but those between two metals on one substrate didn't: they were 0.44 eV off against 0.38, though 70% of those measured at 0.2 eV or more had the right sign. The works were compared with those of 62 pairs, mostly from liquid drops on ceramics or glass and then raised by 28% (the median by which the solid metals' calculated surface energies exceed their liquids' measured surface tensions), and were 0.76 J/m² too high on average, most of all on nitrides, SiC and diamond, and their differences were worse than predicting none (1.04 against 0.54 J/m²). The dipole is unchecked. Where two metals' barriers were calculated to differ by 0.65 eV or more, the measured difference was typically a third of that, so a ranking of metals is the calculation's, and may not hold in real contacts. The 25 electron barriers that were calculated at 0.6 eV or less, with 1.5 eV or more for holes, were 0.5 eV too low on average. About a fifth of the library was added after this comparison: most of its magnets, ordered alloys and semimetals, every crystal of over 24 atoms, and those with Pr, Nd or a noble gas. Eleven electron barriers with those metals, seven of them Cr's, were then 0.77 eV off, or 0.43 without Cr on BN, which was 2.2 eV too low. Three more were stopped unfinished.", "properties": {"electron barrier": {"bar": "missed, with an error in a change of substrate of 0.63 eV, against a bar of 0.40 and 1.31 for predicting no change", "least_change_taken_as_resolved": "0.65 eV"}, "hole barrier": {"bar": "missed, with an error in a change of substrate of 0.80 eV, against a bar of 0.40 and 1.71 for predicting no change", "least_change_taken_as_resolved": "0.8 eV"}}, "failed": {"a barrier's change between two metals on one substrate": "an error of 0.44 eV, against a bar of 0.40 and 0.38 for predicting no change", "work of separation": "an error in a change of 1.04 J/m², against a bar of 0.45 and 0.54 for predicting no change"}}, "known_limit": "Against measurements of liquid metals on crystals with a gap, this method's works of separation did worse than predicting no change. They are those of ideal, clean faces, and can be many times the measured ones, above all on diamond, SiC and nitrides. Our DFT code often warns that a k-mesh, which is shifted off Γ, lacks the crystal's symmetry. For 107 bulk crystals with that warning, the HSE06 gaps were within 0.1 eV of VASP's. Its effect on the slabs is untested.", "warnings": ["Only those faces of Zr₉S₂ that have small cells were tried, so it may have one of lower energy.", "Nothing tests how far the two crystals would react in time, or whether this interface could be grown. Other faces, endings or oxygen contents can give very different values."], "caution": "Some of these results are doubtful; see the notes after them.", "substrate": {"formula": "NaI", "space_group": "Fm-3m", "lattice_lengths_A": [6.381, 6.381, 6.381], "face": "(100)", "cells_in_the_ending": 1, "outer_planes_before_relaxing": "NaI, NaI at 3.2 Å", "on_the_relaxed_bare_face": "each element's outermost atom lies at a depth of 0.0 Å for I and 0.2 Å for Na", "hse06_gap_eV": 4.47, "r2scan_rvv10_gap_without_spin_orbit_coupling_eV": 4.49, "spin_orbit_coupling_included": true, "bare_ionisation_energy_eV": 6.15, "bare_electron_affinity_eV": 1.68}, "film": {"formula": "Zr9S2", "space_group": "I4_1/amd", "lattice_lengths_A": [9.785, 9.785, 19.189], "face": "(001)", "cells_in_the_ending": 1, "outer_planes_before_relaxing": "Zr₂, Zr₅ at 0.9 Å, Zr at 1.2 Å, Zr₂ at 2.0 Å", "on_the_relaxed_bare_face": "each element's outermost atom lies at a depth of 0.0 Å for Zr and 3.1 Å for S", "note": "The lattice lengths are the unstrained crystal's, and the bare levels the strained film's.", "bare_work_function_eV": 3.62}, "fit": "1 cell of Zr₉S₂(001) on 5 of NaI(100), with [010] along [01-3], in 101.8 Å² and 126 atoms; the film is strained by +3.1% and +3.1% in the plane and −2.4% along its normal", "values": {"electron_barrier_eV": 1.05, "hole_barrier_eV": 3.42, "work_of_separation_J_per_m2": 0.78, "shortest_distance_across_A": 2.98, "interface_dipole_eV": 0.9}, "standard_errors": {}, "definitions": {"electron_barrier_eV": "The substrate's conduction edge less the Fermi level.", "hole_barrier_eV": "The Fermi level less the substrate's valence edge.", "work_of_separation_J_per_m2": "The energy to part the interface into two relaxed slabs, with the film still strained.", "shortest_distance_across_A": "The shortest distance between an atom of the substrate and one of the film.", "interface_dipole_eV": "How far joining raises the film's levels against the substrate's, from where a common vacuum level puts them."}, "search": ["the learned potential PET-MAD, with D3's dispersion, relaxed 32 placings of 2 pairs of endings, and has a work of separation of 0.84 J/m² for this one", "NaI ends, before relaxing and in one cell of its face, in NaI, NaI at 3.2 Å", "Zr₉S₂ ends, before relaxing and in one cell of its face, in Zr₂, Zr₅ at 0.9 Å, Zr at 1.2 Å, Zr₂ at 2.0 Å"], "other_endings": ["in the same DFT with Zr₉S₂ ending in Zr₂, Zr₂ at 0.7 Å, S₄ at 1.1 Å, Zr₂ at 1.4 Å, which ranks 0.31 J/m² behind: electron barrier 0.89 eV, hole barrier 3.58 eV, dipole +1.00 eV and work of separation 0.50 J/m², with a bare work function of 3.57 eV for Zr₉S₂ and S–Na nearest across (its joined cell's furthest atom, of I, moved 1.46 Å; less sure, for a rearranged joined cell)"], "bonding": "shortest distance across 2.98 Å (Zr–I, the film's atom first); contacts within 1.17 times their covalent radii and 0.7 Å of both atoms' shortest: Zr–I 8.8 per nm² at 2.98–3.32 Å, Zr–Na 18.7 per nm² at 3.27–3.84 Å", "structure": {"cell_A": [[4.512, 9.024, 0.0], [-9.024, 4.512, 0.0], [0.0, 0.0, 44.8]], "symbols": "Na I Na I Na I Na I Na I Na I Na I Na I Na I Na I Na I Na I Na I Na I Na I Na I Na I Na I Na I Na I Na I Na I Na I Na I Na I Na I Na I Na I Na I Na I Zr Zr Zr Zr S S S S Zr Zr Zr Zr Zr Zr Zr Zr Zr Zr Zr Zr Zr Zr Zr Zr Zr Zr S S S S Zr Zr Zr Zr Zr Zr Zr Zr Zr Zr Zr Zr Zr Zr Zr Zr Zr Zr S S S S Zr Zr Zr Zr Zr Zr Zr Zr Zr Zr Zr Zr Zr Zr", "substrate_atoms": 60, "positions_from_the_learned_potential_A": [[-2.25, 6.77, 6.87], [-4.51, 4.51, 6.7], [-4.5, 4.52, 9.91], [-2.25, 6.77, 9.97], [-2.26, 6.77, 13.13], [-4.51, 4.51, 13.13], [-4.51, 4.51, 16.32], [-2.26, 6.77, 16.32], [-2.22, 6.68, 19.33], [-4.55, 4.55, 19.65], [-4.28, 4.71, 22.74], [-2.25, 6.95, 23.27], [-2.25, 11.28, 6.87], [-4.51, 9.02, 6.7], [-4.5, 9.03, 9.91], [-2.25, 11.28, 9.97], [-2.26, 11.28, 13.13], [-4.51, 9.02, 13.13], [-4.51, 9.02, 16.32], [-2.26, 11.28, 16.32], [-2.28, 11.36, 19.3], [-4.44, 9.0, 19.63], [-4.29, 9.39, 22.6], [-1.63, 11.58, 23.77], [-6.76, 6.77, 6.87], [-9.02, 4.51, 6.7], [-9.01, 4.52, 9.91], [-6.77, 6.77, 9.97], [-6.77, 6.77, 13.13], [0.0, 0.0, 13.13], [0.0, 0.0, 16.32], [-6.77, 6.77, 16.32], [-6.87, 6.76, 19.45], [-4.5, 13.43, 19.8], [3.18, 9.11, 24.21], [-6.43, 6.97, 22.98], [2.26, 6.77, 6.87], [0.01, 4.51, 6.7], [0.01, 4.52, 9.91], [2.26, 6.77, 9.97], [2.26, 6.77, 13.13], [0.0, 4.51, 13.13], [0.0, 4.51, 16.32], [2.26, 6.77, 16.32], [2.25, 6.75, 19.37], [0.03, 4.54, 19.55], [-0.01, 3.58, 24.19], [1.81, 6.58, 22.69], [-2.25, 2.26, 6.87], [0.01, 9.02, 6.7], [0.01, 9.03, 9.91], [-2.25, 2.26, 9.97], [-2.26, 2.26, 13.13], [0.0, 9.02, 13.13], [0.0, 9.02, 16.32], [-2.26, 2.26, 16.32], [-2.13, 2.24, 19.37], [-0.08, 9.05, 19.52], [0.15, 9.29, 22.46], [-2.19, 2.41, 22.45], [2.75, 5.68, 38.1], [0.28, 6.91, 38.1], [0.17, 3.6, 37.86], [2.87, 9.0, 37.86], [-4.07, 11.8, 37.96], [-6.24, 7.46, 37.97], [-1.92, 5.3, 37.96], [0.25, 9.65, 37.97], [-2.96, 2.9, 37.3], [-7.54, 5.19, 37.3], [-1.6, 11.34, 36.73], [-4.39, 5.77, 36.74], [-4.31, 9.22, 36.24], [-1.68, 7.89, 36.25], [1.52, 6.3, 35.43], [-6.92, 7.73, 35.42], [-1.3, 4.92, 35.42], [0.93, 9.37, 35.42], [-4.7, 12.19, 35.42], [-0.74, 1.79, 35.42], [-3.97, 3.41, 34.49], [-6.53, 4.68, 34.49], [-2.22, 10.1, 34.08], [-3.77, 7.01, 34.07], [-5.52, 9.83, 33.35], [-0.48, 7.27, 33.36], [0.28, 10.01, 33.02], [-2.19, 5.06, 33.02], [-6.27, 7.1, 33.02], [-3.8, 12.05, 33.02], [0.54, 4.31, 32.68], [2.49, 8.28, 32.68], [-2.27, 2.55, 32.05], [-8.24, 5.53, 32.05], [-1.4, 11.77, 31.61], [-4.59, 5.33, 31.62], [-2.99, 8.55, 30.81], [-6.04, 8.07, 30.68], [-4.46, 11.3, 30.67], [0.05, 9.04, 30.68], [-1.53, 5.82, 30.67], [1.52, 6.3, 30.55], [-0.08, 3.1, 29.71], [3.11, 9.51, 29.73], [-3.69, 3.28, 29.31], [-6.8, 4.83, 29.33], [-1.97, 10.6, 28.53], [-4.02, 6.51, 28.64], [-1.75, 4.84, 28.31], [0.72, 9.8, 28.32], [-4.23, 12.27, 28.32], [-6.71, 7.31, 28.29], [-5.05, 9.55, 28.07], [-0.98, 7.54, 28.03], [0.78, 4.86, 27.28], [2.27, 7.78, 27.29], [-1.97, 2.4, 27.06], [0.5, 1.14, 27.09], [-5.29, 3.99, 26.54], [-0.22, 9.92, 25.98], [-3.61, 11.51, 25.98], [-5.73, 6.92, 25.95], [-2.71, 5.46, 26.05], [-3.07, 8.45, 26.02], [-6.0, 10.06, 25.3], [0.05, 7.12, 25.21]], "relaxed_positions_A": [[-2.25, 6.77, 6.87], [-4.51, 4.51, 6.7], [-4.5, 4.52, 9.91], [-2.25, 6.77, 9.97], [-2.26, 6.77, 13.13], [-4.51, 4.51, 13.13], [-4.51, 4.51, 16.32], [-2.26, 6.77, 16.32], [-2.22, 6.71, 19.5], [-4.53, 4.57, 19.61], [-4.29, 4.66, 22.88], [-2.22, 6.92, 23.24], [-2.25, 11.28, 6.87], [-4.51, 9.02, 6.7], [-4.5, 9.03, 9.91], [-2.25, 11.28, 9.97], [-2.26, 11.28, 13.13], [-4.51, 9.02, 13.13], [-4.51, 9.02, 16.32], [-2.26, 11.28, 16.32], [-2.25, 11.39, 19.41], [-4.43, 9.05, 19.59], [-4.27, 9.33, 22.65], [-1.7, 11.51, 23.72], [-6.76, 6.77, 6.87], [-9.02, 4.51, 6.7], [-9.01, 4.52, 9.91], [-6.77, 6.77, 9.97], [-6.77, 6.77, 13.13], [0.0, 0.0, 13.13], [0.0, 0.0, 16.32], [-6.77, 6.77, 16.32], [-6.84, 6.79, 19.66], [-4.51, 13.49, 19.56], [3.08, 9.06, 24.37], [-6.46, 6.92, 22.93], [2.26, 6.77, 6.87], [0.01, 4.51, 6.7], [0.01, 4.52, 9.91], [2.26, 6.77, 9.97], [2.26, 6.77, 13.13], [0.0, 4.51, 13.13], [0.0, 4.51, 16.32], [2.26, 6.77, 16.32], [2.25, 6.78, 19.47], [0.03, 4.56, 19.45], [0.0, 3.49, 24.31], [1.84, 6.55, 22.69], [-2.25, 2.26, 6.87], [0.01, 9.02, 6.7], [0.01, 9.03, 9.91], [-2.25, 2.26, 9.97], [-2.26, 2.26, 13.13], [0.0, 9.02, 13.13], [0.0, 9.02, 16.32], [-2.26, 2.26, 16.32], [-2.16, 2.29, 19.44], [-0.07, 9.07, 19.5], [0.14, 9.25, 22.52], [-2.17, 2.38, 22.46], [2.73, 5.66, 38.13], [0.27, 6.9, 38.13], [0.15, 3.59, 37.89], [2.85, 8.98, 37.89], [-4.09, 11.79, 37.98], [-6.26, 7.44, 37.99], [-1.94, 5.29, 37.99], [0.23, 9.63, 37.99], [-2.97, 2.88, 37.32], [-7.56, 5.17, 37.32], [-1.62, 11.33, 36.76], [-4.4, 5.75, 36.76], [-4.33, 9.2, 36.27], [-1.69, 7.88, 36.28], [1.5, 6.28, 35.45], [-6.94, 7.72, 35.45], [-1.31, 4.9, 35.44], [0.91, 9.36, 35.45], [-4.72, 12.18, 35.44], [-0.76, 1.77, 35.45], [-3.99, 3.39, 34.51], [-6.54, 4.66, 34.52], [-2.24, 10.09, 34.1], [-3.79, 6.99, 34.1], [-5.53, 9.82, 33.38], [-0.49, 7.26, 33.38], [0.26, 9.99, 33.05], [-2.21, 5.04, 33.04], [-6.29, 7.08, 33.05], [-3.81, 12.03, 33.04], [0.52, 4.3, 32.7], [2.47, 8.27, 32.71], [-2.29, 2.54, 32.07], [-8.26, 5.51, 32.07], [-1.41, 11.75, 31.64], [-4.61, 5.32, 31.64], [-3.01, 8.54, 30.83], [-6.06, 8.06, 30.71], [-4.48, 11.28, 30.7], [0.03, 9.02, 30.71], [-1.55, 5.8, 30.7], [1.5, 6.28, 30.57], [-0.1, 3.07, 29.72], [3.11, 9.5, 29.71], [-3.69, 3.26, 29.33], [-6.83, 4.82, 29.36], [-2.0, 10.57, 28.6], [-4.03, 6.5, 28.7], [-1.78, 4.87, 28.33], [0.67, 9.77, 28.37], [-4.23, 12.23, 28.35], [-6.67, 7.31, 28.31], [-5.0, 9.52, 28.07], [-1.05, 7.56, 28.02], [0.76, 4.84, 27.34], [2.24, 7.73, 27.34], [-2.01, 2.4, 27.07], [0.54, 1.13, 27.09], [-5.3, 4.01, 26.52], [-0.21, 9.92, 26.01], [-3.62, 11.48, 26.0], [-5.67, 6.96, 25.93], [-2.71, 5.5, 26.04], [-3.02, 8.5, 25.91], [-6.06, 10.0, 25.3], [0.1, 7.06, 25.22]], "largest_force_eV_per_A": 0.006}, "notes_on_the_results": {"warnings": ["The joined cell has rearranged, moving an atom of Na in NaI by 2.2 Å, and another search could end elsewhere.", "The crystals have begun to react or mix, and the values include that. These atoms have lost at least half of their shortest bonds to their own crystal, and are bonded to the other: 1 Na of NaI (from I to Zr)."]}, "run_times": ["structure search with the learned potential PET-MAD and D3 (126 atoms): 178 s on 16 vCPUs (Intel Xeon).", "r²SCAN+rVV10 potentials and edges of a bulk crystal in our DFT code (2 atoms): 7 s on 16 vCPUs (Intel Xeon).", "HSE06 band edges of a bulk crystal in our DFT code (2 atoms): 5 s on 16 vCPUs (AMD EPYC).", "r²SCAN+rVV10 relaxation of a slab in our DFT code, 5 runs (60 to 126 atoms): 25 to 737 s each on 16 vCPUs (AMD EPYC).", "r²SCAN+rVV10 single point of a slab in our DFT code, 5 runs (60 to 126 atoms): 51 to 448 s each on 16 vCPUs (AMD EPYC, Intel Xeon)."]}